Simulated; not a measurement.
{"formula": "Sc5Pt9Ge7", "space_group": "P-6", "property": "plasma frequency and Fermi velocity", "method": {"name": "r²SCAN", "program": "The DFT code and BoltzTraP2 26.3.1", "known_error": "In our tests on 28 metals, its plasma frequencies missed the measured ones by 13% in the median and were mostly too high, most of all in the magnets Fe and FeSn, at 1.7 and 2.6 times the measured."}, "notes": ["BoltzTraP2 interpolated the bands from 81 irreducible k-points. The sums over the Fermi surface are at 300 K, without spin–orbit coupling. The plasma frequency is Drude's, unscreened. All electrons are taken to have one mean free path λ, which isn't calculated. Correlations that make electrons heavier are left out."], "structure": {"cell": {"a": 10.204, "c": 3.926}, "sites": [["Sc", "1a", 0, 0, 0], ["Sc", "1d", "1/3", "2/3", 0.5], ["Sc", "3j", 0.4371, 0.2062, 0], ["Pt", "3j", 0.1119, 0.7273, 0], ["Pt", "3k", 0.0197, 0.2541, 0.5], ["Pt", "3k", 0.5071, 0.4564, 0.5], ["Ge", "1f", "2/3", "1/3", 0.5], ["Ge", "3j", 0.0963, 0.4761, 0], ["Ge", "3k", 0.239, 0.2183, 0.5]], "relaxed_in": "r²SCAN", "starting_structure": "a guess, made by putting other elements into another crystal's structure, and relaxing or resizing it with learned potentials"}, "values": {"plasma_frequency_eV": 1.24, "rms_fermi_velocity_1e5_m_per_s": 2.35, "resistivity_times_mean_free_path_1e-16_ohm_m2": 79.0, "lowest_plasma_frequency_eV": 1.03, "highest_plasma_frequency_eV": 1.59, "resistivity_times_mean_free_path_along_best_axis_1e-16_ohm_m2": 49.9, "resistivity_times_mean_free_path_along_worst_axis_1e-16_ohm_m2": 112}, "ground_state": {"method": "r²SCAN", "program": "dft", "energy_above_hull_meV_per_atom": 8, "magnetic_order": "none"}, "notes_on_the_results": {"notes": ["The plasma frequency is 1.03 eV in the ab plane and 1.59 along c, with a root mean square of 1.24. On their own k-mesh, these sums have 0.18 states per eV and atom at the Fermi level.", "The resistivity times λ is 112 × 10⁻¹⁶ Ω m² in the ab plane and 49.9 along c, with a harmonic mean of 79.0."]}, "run_times": {"this_property": ["r²SCAN single point with band energies, 3 runs (21 atoms, 160 k-points): from 25 s (bands at 35 k-points) to 3.1 min (bands at 320 k-points) on 16 vCPUs (Intel Xeon), summing to 4.2 min.", "BoltzTraP2, band interpolation and Boltzmann transport, 2 runs (21 atoms): 2 s (7 bands, 35 irreducible k-points) and 2 s (8 bands, 81 irreducible k-points) on 4 vCPUs (AMD EPYC).", "Together these used 67 vCPU-minutes."]}}